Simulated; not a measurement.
{"reaction": "Ir(OH)3F3 + H2O → Ir(OH)4F2 + HF", "what": "Protolysis in the gas: the OH of H2O takes the place of F on Ir, and that leaves with its H.", "about": "One reaction of two uncharged molecules in the gas. The first is a precursor for atomic layer or chemical vapour deposition, a fragment of one or the product of its earlier exchanges, and the other a co-reactant, etchant, by-product or radical that it may meet. Such reactions run where doses overlap, and are only analogues of those on a surface. The reaction was listed by rule, so the same pair may react faster in another way, and its molecules may never have been made. Each is taken as a monomer, though some, such as BH3 and many of Al's, dimerise. Formulas show which atoms are joined, and no multiple bonds.", "method": {"program": "PySCF 2.15.1, in Gaussian basis sets with density fitting. Elements beyond Kr have scalar-relativistic core potentials, and lighter ones no relativity.", "search": "The learned potential OrbMol-v2 searched each molecule's shapes, conformers and spins. It sought the path from random guesses with the bonds half made, and by drawing the free molecules together, and followed each saddle down on both sides. Isomers of one complex are taken to interconvert freely.", "structures": "The lowest few forms of each molecule and the lowest path's saddles were relaxed in ωB97X-D3(BJ), in def2-TZVP with def2-SVP on C and H. So were that path's intermediates, and the reactants' complex and the deepest one where the potential binds them by over 34 kJ/mol, in one whole spin. That functional also gave the harmonic vibrations (by finite differences), the dipoles, the Mayer bond orders and the Hirshfeld charges, whose free atoms are spherical, spin-restricted Hartree–Fock ones.", "energies": "Single points on those structures in def2-TZVPD, with no counterpoise correction. ωB97M-V is the main method, and each molecule has the spin that is lowest in it. Open shells are unrestricted, and so is a singlet saddle, pair's complex or molecule with a partly filled d shell, where ωB97X-D3(BJ) finds that lower. Those states were tested for stability only in that functional, from which the others start. The d⁰ molecules of Cr, Ru and Os were tested too, unless a doubt says otherwise, but are taken as open shells only where all four functionals prefer that by 8 kJ/mol or more, since exact exchange favours it. Other singlet molecules are restricted and untested. r²SCAN has no exact exchange, and usually puts barriers too low. Spin–orbit coupling is left out, but for the levels of free O, OH and halogen atoms, which are from separate first-order PBE0 runs in our DFT code.", "CCSD(T)": "On restricted Hartree–Fock orbitals with a frozen core, in def2-TZVPP, plus MP2's change on going to def2-QZVPP. It isn't extrapolated to a complete basis. Transition metals' outer s and p shells, and the d shells of Ga to Br and In to I, are correlated in these valence bases with no counterpoise correction, which overbinds their saddles and complexes (by up to 26 kJ/mol, or 39%, in a few tests in MP2).", "thermal_terms": "Ideal gases at 1 bar, of rigid rotors with unscaled harmonic vibrations, each in one conformer. The entropy of modes under about 100 cm⁻¹ is damped by Grimme's formula. All the methods share these terms.", "rates": "Transition-state theory from the free reactants over each saddle, with Eckart's tunnelling. That is in series with their meeting, as hard spheres 5 Å across, and with the products' parting, by detailed balance with such a meeting (or for a single product, with its falling apart at kT/h). They're forward rates, in the limit of high pressure, with any complex in a steady state. An error of 10 kJ/mol changes one eightfold at 300 °C. The shared entropies' error can be tenfold too, and isn't in the spread."}, "known_errors": ["Against measurements on small molecules, ωB97M-V missed three of our five marks. Its reaction enthalpies are off by 7 kJ/mol on average (8%) in 27 cases with no transition metal, which passed, and by 20 (24%) in 14 with one, which missed. Its 16 rates of abstraction are off threefold on average, which passed. Its 12 other rates are off twentyfold, and their changes between like cases by 106%, which missed. The worst are its only two of transition metals: Ti(NMe2)4 with NH3 is ten million times too slow, for no known reason, and Fe(CO)4 with H2, which changes spin, 20,000 times too fast. Its 20 activation energies are off by 7 kJ/mol (42%), which missed. In that order CCSD(T), which lacks that Ti case, is off by 6%, 16%, elevenfold, eightfold and 21%. Four more cases have no calculated rate. Nearly all the rates are of silanes and germanes, and none is of Mo, W, Ru, Rh or Ir, nor of an exchange between centres, a silylation, an addition to an oxo or a transfer of O.", "In 47 random cases with a rate, most of them small, a separate search from other random starts gave one over ten times higher in 1 (2%), by 300,000 times, and over ten times lower in 2.", "DFT refines only the potential's lowest saddle for a stage, unless that fails. "], "molecules": {"Ir(OH)3F3": {"spin": "quartet", "other_spins_over_it_kJ_mol": {"doublet": {"ωB97M-V": 30.3, "PW6B95-D3(BJ)": 31.9, "PBE0-D3(BJ)": 38.6, "r²SCAN-D4": 41.4}}, "reacting_bonds": ["Ir–F 1.89 Å, order 0.78"], "charges_e": ["Ir +0.76"], "dipole_D": 2.13, "symmetry_number": 3}, "H2O": {"spin": "singlet", "reacting_bonds": ["H–O 0.96 Å, order 1.00"], "dipole_D": 2.05, "symmetry_number": 2}, "Ir(OH)4F2": {"spin": "quartet", "other_spins_over_it_kJ_mol": {"doublet": {"ωB97M-V": 5.8, "PW6B95-D3(BJ)": 8.6, "PBE0-D3(BJ)": 16.4, "r²SCAN-D4": 21.3}}, "reacting_bonds": ["Ir–O 1.89 Å, order 1.07"], "charges_e": ["Ir +0.74"], "dipole_D": 1.26, "symmetry_number": 1}, "HF": {"spin": "singlet", "reacting_bonds": ["H–F 0.93 Å, order 0.97"], "dipole_D": 1.9, "symmetry_number": 1}}, "reaction_enthalpy_at_298_K_kJ_mol": {"ωB97M-V": 3.0, "PW6B95-D3(BJ)": 0.9, "PBE0-D3(BJ)": 0.0, "r²SCAN-D4": 4.9, "CCSD(T)": -5.7, "range": "10.6 kJ/mol, of values near zero", "signs": "differ"}, "of_which_zero_point_kJ_mol": -1.4, "reaction_entropy_at_298_K_J_mol_K": 2.0, "ωB97M-V_reaction_free_energy_at_1_bar_kJ_mol": {"100 °C": 2.2, "200 °C": 1.9, "300 °C": 1.4, "400 °C": 0.8}, "paths": [{"whole_spin": "quartet", "tries": 384, "path": "The lowest found. A lower one may exist.", "stages": [{"saddle_between": "the reactants' complex and the products' complex, by descents in DFT", "imaginary_mode_cm-1": "227i", "enthalpy_over_the_free_reactants_at_298_K_kJ_mol": {"ωB97M-V": 132.4, "PW6B95-D3(BJ)": 140.7, "PBE0-D3(BJ)": 145.6, "r²SCAN-D4": 157.2, "CCSD(T)": 156.1, "range": "24.8 kJ/mol, 17% of their mean size", "signs": "agree"}, "of_which_zero_point_kJ_mol": 2.6, "entropy_at_298_K_J_mol_K": -137.1, "parting": ["Ir–F 2.63 Å, order 0.17", "H–O 1.46 Å, order 0.21"], "forming": ["Ir–O 2.63 Å, order 0.19", "H–F 0.99 Å, order 0.76"], "other_bonds_between_the_two": ["O–O 2.09 Å, order 0.43"], "charge_on_the_first_reactants_atoms_e": -0.07, "spin_on_them": 2.46, "structure_Å": "Ir 0.00 0.00 0.00; F -0.29 -2.58 -0.44; F -1.85 0.11 0.20; F 1.81 -0.44 0.06; O -0.10 -0.23 -1.87; H -0.20 -1.17 -2.07; O 0.11 0.22 1.98; H 1.00 -0.04 2.29; O 0.26 1.78 -0.42; H 0.21 1.84 -1.39; O -0.30 -1.83 1.86; H -0.33 -2.47 0.55; H -1.17 -1.62 2.22"}], "lowest_complexes_found": [{"what": "the reactants' complex", "enthalpy_over_the_free_reactants_at_298_K_kJ_mol": {"ωB97M-V": -45.3, "PW6B95-D3(BJ)": -42.9, "PBE0-D3(BJ)": -46.8, "r²SCAN-D4": -47.4, "range": "4.5 kJ/mol, 10% of their mean size", "signs": "agree"}, "entropy_at_298_K_J_mol_K": -126.5, "parting": ["Ir–F 1.91 Å, order 0.70", "H–O 0.97 Å, order 0.97"], "forming": ["Ir–O 3.66 Å, order 0.03", "H–F 1.96 Å, order 0.03"], "other_bonds_between_the_two": ["H–O 1.62 Å, order 0.17"], "charge_on_the_first_reactants_atoms_e": -0.11, "spin_on_them": 3.0}]}], "rates": {"°C": [100, 200, 300, 400], "log10_rate_constant_cm3_per_molecule_and_s": {"ωB97M-V": [-32.1, -28.1, -25.4, -23.5], "PW6B95-D3(BJ)": [-33.3, -29.0, -26.2, -24.2], "PBE0-D3(BJ)": [-34.0, -29.6, -26.6, -24.6], "r²SCAN-D4": [-35.6, -30.8, -27.7, -25.5], "CCSD(T)": [-35.5, -30.7, -27.6, -25.4], "range": [3.5, 2.7, 2.3, 2.0]}, "ωB97M-V_log10_chance_per_collision": [-22.9, -18.9, -16.3, -14.4], "ωB97M-V_limited_at_300_°C_by": "a saddle", "ωB97M-V_tunnelling_factor_at_the_highest_saddle": [1.0, 1.0, 1.0, 1.0]}, "doubts": ["An open 5d shell has strong spin–orbit coupling, which is left out, and can move these energies by tens of kJ/mol."], "run_times": ["search over shapes, conformers and spins, with the learned potential OrbMol-v2, 4 runs (2 to 11 atoms): 12 to 97 s each on 4 vCPUs (AMD EPYC, Intel Xeon).", "ωB97X-D3(BJ) relaxations and vibrations, and single points in four functionals, in PySCF (10 atoms): 3,621 s on 16 vCPUs (AMD EPYC).", "ωB97X-D3(BJ) relaxations and vibrations, and single points in four functionals, in PySCF, 2 runs (2 to 3 atoms): 10 to 18 s each on 4 vCPUs (AMD EPYC).", "ωB97X-D3(BJ) relaxations and vibrations, and single points in four functionals, in PySCF (11 atoms): 3,821 s on 8 vCPUs (AMD EPYC).", "search for a reaction's path, with the learned potential OrbMol-v2, 2 runs (13 atoms): 364 to 736 s each on 16 vCPUs (AMD EPYC, Intel Xeon).", "ωB97X-D3(BJ) saddle search and vibrations, and single points in four functionals, in PySCF (13 atoms): 5,460 s on 8 vCPUs (AMD EPYC).", "ωB97X-D3(BJ) relaxation of a complex, its vibrations, and single points in four functionals, in PySCF (13 atoms): 2,456 s on 8 vCPUs (AMD EPYC).", "CCSD(T) in a triple-zeta basis, and MP2 in that and a quadruple-zeta one, in PySCF, 3 runs (10 to 13 atoms): 8,415 to 15,011 s each on 32 vCPUs (AMD EPYC, Intel Xeon).", "CCSD(T) in a triple-zeta basis, and MP2 in that and a quadruple-zeta one, in PySCF, 2 runs (2 to 3 atoms): 4 to 5 s each on 4 vCPUs (AMD EPYC)."]}